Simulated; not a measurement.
{"series": "Wet etching by HO₂⁻, as an oxidant, with 3 further water molecules: Ge–SiH₃, with OH or F on the centre", "what_changes": "the number of F groups on the centre", "about": "These values are gathered from the members' own records, and the series may have further members that aren't given here. A pair of members is compared in the methods that have both. The methods disagree on it if two put it in opposite orders, each by more than any stated margin, and it's otherwise too close to tell if one is within that margin. Signs are counted likewise. A percentage is null where the mean size is within the margin. Agreement between methods doesn't show that they're right.", "quantities": [{"quantity": "the free-energy barrier at 25 °C, in kJ/mol, as the largest rise from the separate reactants, their complex or an intermediate", "methods_and_checks": ["Each cluster is a free molecule, whose name gives the bond that breaks after a dash, or as atoms 1 and 2 of its SMILES, and one step's rate isn't a film's etch rate. The functionals' values are def2-TZVPD single points by PySCF 2.15.1, in SMD water unless another continuum is named, on B3LYP-D4's structures, which a learned potential proposed, and with B3LYP-D4's vibrations. Any CCSD(T) is Psi4 1.11's DLPNO, with MP2's correction to the basis limit and ωB97M-V's solvation. The separate reactants are the cluster alone, and the etchant with its waters, each at 1 mol/L but for water, which is pure. Every method's barrier is along the path whose top is the lowest found by ωB97M-V, though it may start from a minimum beside that path, and every method's highest free energy is on that same path, which needn't be the lowest by the other methods. These calculations missed their check against measurements. ωB97M-V's barriers are 13 kJ/mol (17%) off on average for molecules in water, and order 49 of 53 clearly different pairs rightly, but its differences are about as far off as the measured ones are large. Against films' etch rates it's 27 kJ/mol (30%) off for Si, Ge and their compounds, and 44 (54%) too low for metals' oxides. It orders only 24 of 35 clear pairs of films rightly, and wrongly makes nitride faster than silica in dilute HF, and Ge slower than Si in H₂O₂.", "In our oxidations by peroxides, ωB97M-V is on average 14 kJ/mol (about 12% of the barrier) above CCSD(T) at 100 highest saddles whose O–O is over 1.7 Å, by up to 49, but on average level with it at 292 shorter ones. So a barrier with a long O–O is probably too high, and its choice between two mechanisms with unlike O–O lengths is unreliable.", "The products' complex is the lowest oxidised form that was found, which may lie further steps beyond the last saddle."], "members": [{"member": "Ge(OH)₃–SiH₃", "note": "Oxidation in several steps. Its record lists a doubt.", "ωB97M-V": 79.2, "PBE0-D3(BJ)": 65.1, "LC-ωPBE-D3(BJ)": 82.3, "ωB97M-V in C-PCM": 83.7}, {"member": "Ge(OH)F₂–SiH₃", "note": "Oxidation in several steps.", "ωB97M-V": 84.5, "PBE0-D3(BJ)": 68.7, "r²SCAN-D4": 38.4, "LC-ωPBE-D3(BJ)": 98.3, "ωB97M-V in C-PCM": 84.6}, {"member": "GeF₃–SiH₃", "note": "Oxidation in several steps. Its record lists a doubt.", "ωB97M-V": 78.1, "PBE0-D3(BJ)": 56.2, "r²SCAN-D4": 22.6, "LC-ωPBE-D3(BJ)": 89.7, "ωB97M-V in C-PCM": 73.0}]}, {"quantity": "the path's highest free energy above the separate reactants at 25 °C, in kJ/mol", "methods_and_checks": ["Each cluster is a free molecule, whose name gives the bond that breaks after a dash, or as atoms 1 and 2 of its SMILES, and one step's rate isn't a film's etch rate. The functionals' values are def2-TZVPD single points by PySCF 2.15.1, in SMD water unless another continuum is named, on B3LYP-D4's structures, which a learned potential proposed, and with B3LYP-D4's vibrations. Any CCSD(T) is Psi4 1.11's DLPNO, with MP2's correction to the basis limit and ωB97M-V's solvation. The separate reactants are the cluster alone, and the etchant with its waters, each at 1 mol/L but for water, which is pure. Every method's barrier is along the path whose top is the lowest found by ωB97M-V, though it may start from a minimum beside that path, and every method's highest free energy is on that same path, which needn't be the lowest by the other methods. These calculations missed their check against measurements. ωB97M-V's barriers are 13 kJ/mol (17%) off on average for molecules in water, and order 49 of 53 clearly different pairs rightly, but its differences are about as far off as the measured ones are large. Against films' etch rates it's 27 kJ/mol (30%) off for Si, Ge and their compounds, and 44 (54%) too low for metals' oxides. It orders only 24 of 35 clear pairs of films rightly, and wrongly makes nitride faster than silica in dilute HF, and Ge slower than Si in H₂O₂.", "In our oxidations by peroxides, ωB97M-V is on average 14 kJ/mol (about 12% of the barrier) above CCSD(T) at 100 highest saddles whose O–O is over 1.7 Å, by up to 49, but on average level with it at 292 shorter ones. So a barrier with a long O–O is probably too high, and its choice between two mechanisms with unlike O–O lengths is unreliable.", "The products' complex is the lowest oxidised form that was found, which may lie further steps beyond the last saddle."], "members": [{"member": "Ge(OH)₃–SiH₃", "ωB97M-V": 27.0, "PBE0-D3(BJ)": 29.0, "r²SCAN-D4": 21.2, "LC-ωPBE-D3(BJ)": 53.4, "ωB97M-V in C-PCM": 15.7}, {"member": "Ge(OH)F₂–SiH₃", "ωB97M-V": 28.8, "PBE0-D3(BJ)": 25.4, "r²SCAN-D4": 15.8, "LC-ωPBE-D3(BJ)": 31.5, "ωB97M-V in C-PCM": 18.5}, {"member": "GeF₃–SiH₃", "ωB97M-V": 20.2, "PBE0-D3(BJ)": 25.4, "r²SCAN-D4": 19.1, "LC-ωPBE-D3(BJ)": 26.5, "ωB97M-V in C-PCM": 17.4}], "agreement": {"margin": 4.0, "all methods": {"on_each_member's_sign": {"agree": 3, "disagree": 0}, "on_each_pair's_order": {"agree": 0, "disagree": 0, "too_close_to_tell": 3}}, "PBE0-D3(BJ) against ωB97M-V": {"on_each_member's_sign": {"agree": 3, "disagree": 0}, "on_each_pair's_order": {"agree": 0, "disagree": 0, "too_close_to_tell": 3}, "mean_difference": 1.27, "mean_absolute_difference_as_percent_of_the_mean_size": 13.9, "mean_absolute_difference_in_changes_between_members_as_percent_of_their_mean_size": 100.0}, "r²SCAN-D4 against ωB97M-V": {"on_each_member's_sign": {"agree": 3, "disagree": 0}, "on_each_pair's_order": {"agree": 0, "disagree": 0, "too_close_to_tell": 3}, "mean_difference": -6.63, "mean_absolute_difference_as_percent_of_the_mean_size": 26.2, "mean_absolute_difference_in_changes_between_members_as_percent_of_their_mean_size": 138.4}, "LC-ωPBE-D3(BJ) against ωB97M-V": {"on_each_member's_sign": {"agree": 3, "disagree": 0}, "on_each_pair's_order": {"agree": 2, "disagree": 0, "too_close_to_tell": 1}, "mean_difference": 11.8, "mean_absolute_difference_as_percent_of_the_mean_size": 46.6, "mean_absolute_difference_in_changes_between_members_as_percent_of_their_mean_size": 275.6}, "ωB97M-V in C-PCM against ωB97M-V": {"on_each_member's_sign": {"agree": 3, "disagree": 0}, "on_each_pair's_order": {"agree": 0, "disagree": 0, "too_close_to_tell": 3}, "mean_difference": -8.13, "mean_absolute_difference_as_percent_of_the_mean_size": 32.1, "mean_absolute_difference_in_changes_between_members_as_percent_of_their_mean_size": 98.8}}}]}